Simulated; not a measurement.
{"series": "Thermal ALD from TiCpCl3 and AlH3(N(CH3)3)", "what_changes": "the film or its face", "about": "These values are gathered from the members' own records, and the series may have further members that aren't given here. A pair of members is compared in the methods that have both. The methods disagree on it if two put it in opposite orders, each by more than any stated margin, and it's otherwise too close to tell if one is within that margin. Signs are counted likewise. A percentage is null where the mean size is within the margin. Agreement between methods doesn't show that they're right.", "quantities": [{"quantity": "the lowest temperature at which one dose of the precursor by itself leaves a C atom a nm² in broken ligands, in K", "methods_and_checks": ["Our own mean-field simulations of thermal ALD on one face of the film, every 25 °C from 50 to 650 °C, with rate constants from plane-wave DFT: rev-vdW-DF2's structures and vibrations, and each functional's single points. Doses are 10 Pa of the precursor for 2 s and 100 Pa of each co-reactant for 10 s. optB88-vdW is close kin to rev-vdW-DF2, and RPBE has no dispersion, which can give a molecule a false barrier to landing. The model has only the film's own surface and buries free carbon only where a quantity says so, so it can miss the decomposition that ends a real window. It assumes that by-products never return, so that an uphill cycle can run, that a dose of Si or B limits itself, and that just one layer of a compound film can react in a cycle, and mixes freely. It also assumes that H and a co-reactant's own species don't crowd the precursor's, though in DFT's layers they do. Many windows rest on that, so a note gives rev-vdW-DF2's value with shared crowding where it differs. Each cycle has its own list of steps, whose choice can change a carbon-bearing precursor's growth hundreds of times, and decide whether there is any. A full layer can jam, since a step's products need their whole size in it, which can give a false lack of growth. Growth can be very sensitive to those sizes: making one residue 7% smaller cut one cycle's a hundredfold, and giving fragments that differ only in H their own sizes, in place of one, moved some onsets by over 200 K, in several functionals alike. Growth counts as the film's where it's near its composition, the precursor doesn't go on depositing with its residues, and no one foreign solid stays favoured, with over one atom a nm² of its foreign elements on the face, through all the doses (in unlimited growth, the precursor's) of the last cycle, or of most of the last ones where they swing. One usually is after some dose, so a real film may be impure. Growth doesn't count as self-limited where a longer dose of the precursor, or of a co-reactant with Al or Zn, was found to raise the deposit steeply, to several layers. All four functionals put every checked deposition from a halide, a carbonyl or RuO4 too far uphill, by about half of its enthalpy's mean size, so a lack of growth, or etching, may be false even where they agree. This model missed our pass mark against published processes (70% of each outcome right, and temperatures within 50 K, better than guessing their median and 75% in order). So did an earlier version, whose cases guided its changes. It ran at its own doses, on flat faces, and is fitted to no case, but wasn't built blind to any. Growth counted, self-limited or not, at any temperature that the paper tried, unless one foreign solid stayed favoured. The figures are rev-vdW-DF2's. Its new cases are too few for a pass. Of 6 processes that grew the metal, it grew it in 3, but all of those are just old cases with one more dose. In 6 that grew an oxide or a nitride, it grew no metal, but nothing else either. For 7 precursors, its temperatures of decomposition were a mean 219 K from the published ones (42% of the absolute temperature; +162 K with its sign), or 120 K (23%; +40 K) if their carbon can become graphite, against 85 K for guessing their median. Many of the published ones are only upper bounds, and one is disputed. On the old cases, which are no test of the changes, it grew the metal in 19 of the 24 that did (RPBE in 4, and rev-vdW-DF2 in 2 if every adsorbate crowds every other), and wrongly in 3 of the 11 that didn't. It was off by 78 K (16%; +58 K) in 18 lowest reported temperatures of growth, against 47 K for guessing, and by 267 K (50%; +255 K) in 8 of decomposition, or 126 K (24%; +37 K) with graphite, against 86 K. Temperatures outside 50 to 650 °C count as those ends, and without graphite 9 of the 15 precursors didn't decompose below 650 °C. Most of the processes that grew the metal burn the ligands of Ru, Rh or Ir, and none confirms the model's growth from a chloride, or of a silicide or an aluminide. The model also missed our pass mark on published processes for Co, Cu, Ni, Pt, W and four nitrides, with no silicide or aluminide among them. They were listed beforehand, but the model was then changed after runs on closely related cycles, and a few weren't calculated. In rev-vdW-DF2 it grew the metal in 13 of 15 that did (7 if every adsorbate crowds every other, and 4 in RPBE), though two of those were only a Cu precursor's own decomposition. The count stayed at 13 until more of nitrogen's steps were added, which made it 14, but that came after these results had been seen, so the gain is no test. It grew the metal in just 2 of 12 more that had been set aside as poorer tests. It grew a conducting nitride in 2 of 10 that did, and only from 450 °C. Of 28 that gave an oxide, another nitride or nothing, it wrongly grew the conductor in 11 (4 with that crowding), and nothing in 14. With O₂ or O₃ as the only co-reactant, all 12 processes of Co, Cu, Ni and W really gave oxides, but it gave the metal in 7. It was off by a mean 122 K (23% of the absolute temperature; +89 K with its sign) in 11 lowest reported temperatures of growth, most of all on the nitrides, against 79 K for guessing their median. In 11 temperatures of decomposition, many only bounds and none on Cu or Ni, it was off by 264 K (51%; +264 K), or 135 K (26%; +84 K) with graphite, against 66 K. Those figures count as 650 °C the 2 that didn't grow below that, and the 7 that didn't decompose (1 with graphite)."], "members": [{"member": "Al₃Ti(110)", "note": "None up to 923 K in RPBE. With shared crowding, 548 K. The precursor's carbon has no sink in the model's main runs, so any that stays shuts the face, and limits the growth by assumption. A lack of deposition by the precursor alone, or a window's upper end, is therefore no sign that it's stable. In the other limit, if its carbon can also become graphite with no barrier, which may be too easy, the precursor alone first goes on depositing at 350 °C in rev-vdW-DF2. Only bare C atoms and chains become graphite, so any other fragments can jam the face, and delay that by over 100 K.", "rev-vdW-DF2": 498.0, "r²SCAN+rVV10": 573.0, "optB88-vdW": 548.0}, {"member": "γ-TiAl(110)", "note": "None up to 923 K in RPBE. With shared crowding, 698 K. The precursor's carbon has no sink in the model's main runs, so any that stays shuts the face, and limits the growth by assumption. A lack of deposition by the precursor alone, or a window's upper end, is therefore no sign that it's stable. In the other limit, if its carbon can also become graphite with no barrier, which may be too easy, the precursor alone first goes on depositing at 425 °C in rev-vdW-DF2. Only bare C atoms and chains become graphite, so any other fragments can jam the face, and delay that by over 100 K.", "rev-vdW-DF2": 548.0, "r²SCAN+rVV10": 573.0, "optB88-vdW": 573.0}], "agreement": {"margin": 25.0, "all methods": {"on_each_member's_sign": {"agree": 2, "disagree": 0}, "on_each_pair's_order": {"agree": 0, "disagree": 0, "too_close_to_tell": 1}}, "r²SCAN+rVV10 against rev-vdW-DF2": {"on_each_member's_sign": {"agree": 2, "disagree": 0}, "on_each_pair's_order": {"agree": 0, "disagree": 0, "too_close_to_tell": 1}, "mean_difference": 50.0, "mean_absolute_difference_as_percent_of_the_mean_size": 9.6, "mean_absolute_difference_in_changes_between_members_as_percent_of_their_mean_size": 100.0}, "optB88-vdW against rev-vdW-DF2": {"on_each_member's_sign": {"agree": 2, "disagree": 0}, "on_each_pair's_order": {"agree": 0, "disagree": 0, "too_close_to_tell": 1}, "mean_difference": 37.5, "mean_absolute_difference_as_percent_of_the_mean_size": 7.2, "mean_absolute_difference_in_changes_between_members_as_percent_of_their_mean_size": 50.0}}}, {"quantity": "the lowest temperature at which the precursor by itself goes on depositing if its carbon can also become graphite with no barrier, in K", "methods_and_checks": ["Our own mean-field simulations of thermal ALD on one face of the film, every 25 °C from 50 to 650 °C, with rate constants from plane-wave DFT: rev-vdW-DF2's structures and vibrations, and each functional's single points. Doses are 10 Pa of the precursor for 2 s and 100 Pa of each co-reactant for 10 s. optB88-vdW is close kin to rev-vdW-DF2, and RPBE has no dispersion, which can give a molecule a false barrier to landing. The model has only the film's own surface and buries free carbon only where a quantity says so, so it can miss the decomposition that ends a real window. It assumes that by-products never return, so that an uphill cycle can run, that a dose of Si or B limits itself, and that just one layer of a compound film can react in a cycle, and mixes freely. It also assumes that H and a co-reactant's own species don't crowd the precursor's, though in DFT's layers they do. Many windows rest on that, so a note gives rev-vdW-DF2's value with shared crowding where it differs. Each cycle has its own list of steps, whose choice can change a carbon-bearing precursor's growth hundreds of times, and decide whether there is any. A full layer can jam, since a step's products need their whole size in it, which can give a false lack of growth. Growth can be very sensitive to those sizes: making one residue 7% smaller cut one cycle's a hundredfold, and giving fragments that differ only in H their own sizes, in place of one, moved some onsets by over 200 K, in several functionals alike. Growth counts as the film's where it's near its composition, the precursor doesn't go on depositing with its residues, and no one foreign solid stays favoured, with over one atom a nm² of its foreign elements on the face, through all the doses (in unlimited growth, the precursor's) of the last cycle, or of most of the last ones where they swing. One usually is after some dose, so a real film may be impure. Growth doesn't count as self-limited where a longer dose of the precursor, or of a co-reactant with Al or Zn, was found to raise the deposit steeply, to several layers. All four functionals put every checked deposition from a halide, a carbonyl or RuO4 too far uphill, by about half of its enthalpy's mean size, so a lack of growth, or etching, may be false even where they agree. This model missed our pass mark against published processes (70% of each outcome right, and temperatures within 50 K, better than guessing their median and 75% in order). So did an earlier version, whose cases guided its changes. It ran at its own doses, on flat faces, and is fitted to no case, but wasn't built blind to any. Growth counted, self-limited or not, at any temperature that the paper tried, unless one foreign solid stayed favoured. The figures are rev-vdW-DF2's. Its new cases are too few for a pass. Of 6 processes that grew the metal, it grew it in 3, but all of those are just old cases with one more dose. In 6 that grew an oxide or a nitride, it grew no metal, but nothing else either. For 7 precursors, its temperatures of decomposition were a mean 219 K from the published ones (42% of the absolute temperature; +162 K with its sign), or 120 K (23%; +40 K) if their carbon can become graphite, against 85 K for guessing their median. Many of the published ones are only upper bounds, and one is disputed. On the old cases, which are no test of the changes, it grew the metal in 19 of the 24 that did (RPBE in 4, and rev-vdW-DF2 in 2 if every adsorbate crowds every other), and wrongly in 3 of the 11 that didn't. It was off by 78 K (16%; +58 K) in 18 lowest reported temperatures of growth, against 47 K for guessing, and by 267 K (50%; +255 K) in 8 of decomposition, or 126 K (24%; +37 K) with graphite, against 86 K. Temperatures outside 50 to 650 °C count as those ends, and without graphite 9 of the 15 precursors didn't decompose below 650 °C. Most of the processes that grew the metal burn the ligands of Ru, Rh or Ir, and none confirms the model's growth from a chloride, or of a silicide or an aluminide. The model also missed our pass mark on published processes for Co, Cu, Ni, Pt, W and four nitrides, with no silicide or aluminide among them. They were listed beforehand, but the model was then changed after runs on closely related cycles, and a few weren't calculated. In rev-vdW-DF2 it grew the metal in 13 of 15 that did (7 if every adsorbate crowds every other, and 4 in RPBE), though two of those were only a Cu precursor's own decomposition. The count stayed at 13 until more of nitrogen's steps were added, which made it 14, but that came after these results had been seen, so the gain is no test. It grew the metal in just 2 of 12 more that had been set aside as poorer tests. It grew a conducting nitride in 2 of 10 that did, and only from 450 °C. Of 28 that gave an oxide, another nitride or nothing, it wrongly grew the conductor in 11 (4 with that crowding), and nothing in 14. With O₂ or O₃ as the only co-reactant, all 12 processes of Co, Cu, Ni and W really gave oxides, but it gave the metal in 7. It was off by a mean 122 K (23% of the absolute temperature; +89 K with its sign) in 11 lowest reported temperatures of growth, most of all on the nitrides, against 79 K for guessing their median. In 11 temperatures of decomposition, many only bounds and none on Cu or Ni, it was off by 264 K (51%; +264 K), or 135 K (26%; +84 K) with graphite, against 66 K. Those figures count as 650 °C the 2 that didn't grow below that, and the 7 that didn't decompose (1 with graphite)."], "members": [{"member": "Al₃Ti(110)", "note": "No temperature can be given in RPBE. The precursor's carbon has no sink in the model's main runs, so any that stays shuts the face, and limits the growth by assumption. A lack of deposition by the precursor alone, or a window's upper end, is therefore no sign that it's stable. In the other limit, if its carbon can also become graphite with no barrier, which may be too easy, the precursor alone first goes on depositing at 350 °C in rev-vdW-DF2. Only bare C atoms and chains become graphite, so any other fragments can jam the face, and delay that by over 100 K.", "rev-vdW-DF2": 623.0, "r²SCAN+rVV10": 648.0, "optB88-vdW": 623.0}, {"member": "γ-TiAl(110)", "note": "No temperature can be given in RPBE. With shared crowding, 723 K. The precursor's carbon has no sink in the model's main runs, so any that stays shuts the face, and limits the growth by assumption. A lack of deposition by the precursor alone, or a window's upper end, is therefore no sign that it's stable. In the other limit, if its carbon can also become graphite with no barrier, which may be too easy, the precursor alone first goes on depositing at 425 °C in rev-vdW-DF2. Only bare C atoms and chains become graphite, so any other fragments can jam the face, and delay that by over 100 K.", "rev-vdW-DF2": 698.0, "r²SCAN+rVV10": 773.0, "optB88-vdW": 698.0}], "agreement": {"margin": 25.0, "all methods": {"on_each_member's_sign": {"agree": 2, "disagree": 0}, "on_each_pair's_order": {"agree": 1, "disagree": 0}}, "r²SCAN+rVV10 against rev-vdW-DF2": {"on_each_member's_sign": {"agree": 2, "disagree": 0}, "on_each_pair's_order": {"agree": 1, "disagree": 0}, "mean_difference": 50.0, "mean_absolute_difference_as_percent_of_the_mean_size": 7.6, "mean_absolute_difference_in_changes_between_members_as_percent_of_their_mean_size": 66.7}, "optB88-vdW against rev-vdW-DF2": {"on_each_member's_sign": {"agree": 2, "disagree": 0}, "on_each_pair's_order": {"agree": 1, "disagree": 0}, "mean_difference": 0.0, "mean_absolute_difference_as_percent_of_the_mean_size": 0.0, "mean_absolute_difference_in_changes_between_members_as_percent_of_their_mean_size": 0.0}}}, {"quantity": "the width of the film's window of self-limited growth up to 400 °C, in K (25 for each temperature in it)", "methods_and_checks": ["Our own mean-field simulations of thermal ALD on one face of the film, every 25 °C from 50 to 650 °C, with rate constants from plane-wave DFT: rev-vdW-DF2's structures and vibrations, and each functional's single points. Doses are 10 Pa of the precursor for 2 s and 100 Pa of each co-reactant for 10 s. optB88-vdW is close kin to rev-vdW-DF2, and RPBE has no dispersion, which can give a molecule a false barrier to landing. The model has only the film's own surface and buries free carbon only where a quantity says so, so it can miss the decomposition that ends a real window. It assumes that by-products never return, so that an uphill cycle can run, that a dose of Si or B limits itself, and that just one layer of a compound film can react in a cycle, and mixes freely. It also assumes that H and a co-reactant's own species don't crowd the precursor's, though in DFT's layers they do. Many windows rest on that, so a note gives rev-vdW-DF2's value with shared crowding where it differs. Each cycle has its own list of steps, whose choice can change a carbon-bearing precursor's growth hundreds of times, and decide whether there is any. A full layer can jam, since a step's products need their whole size in it, which can give a false lack of growth. Growth can be very sensitive to those sizes: making one residue 7% smaller cut one cycle's a hundredfold, and giving fragments that differ only in H their own sizes, in place of one, moved some onsets by over 200 K, in several functionals alike. Growth counts as the film's where it's near its composition, the precursor doesn't go on depositing with its residues, and no one foreign solid stays favoured, with over one atom a nm² of its foreign elements on the face, through all the doses (in unlimited growth, the precursor's) of the last cycle, or of most of the last ones where they swing. One usually is after some dose, so a real film may be impure. Growth doesn't count as self-limited where a longer dose of the precursor, or of a co-reactant with Al or Zn, was found to raise the deposit steeply, to several layers. All four functionals put every checked deposition from a halide, a carbonyl or RuO4 too far uphill, by about half of its enthalpy's mean size, so a lack of growth, or etching, may be false even where they agree. This model missed our pass mark against published processes (70% of each outcome right, and temperatures within 50 K, better than guessing their median and 75% in order). So did an earlier version, whose cases guided its changes. It ran at its own doses, on flat faces, and is fitted to no case, but wasn't built blind to any. Growth counted, self-limited or not, at any temperature that the paper tried, unless one foreign solid stayed favoured. The figures are rev-vdW-DF2's. Its new cases are too few for a pass. Of 6 processes that grew the metal, it grew it in 3, but all of those are just old cases with one more dose. In 6 that grew an oxide or a nitride, it grew no metal, but nothing else either. For 7 precursors, its temperatures of decomposition were a mean 219 K from the published ones (42% of the absolute temperature; +162 K with its sign), or 120 K (23%; +40 K) if their carbon can become graphite, against 85 K for guessing their median. Many of the published ones are only upper bounds, and one is disputed. On the old cases, which are no test of the changes, it grew the metal in 19 of the 24 that did (RPBE in 4, and rev-vdW-DF2 in 2 if every adsorbate crowds every other), and wrongly in 3 of the 11 that didn't. It was off by 78 K (16%; +58 K) in 18 lowest reported temperatures of growth, against 47 K for guessing, and by 267 K (50%; +255 K) in 8 of decomposition, or 126 K (24%; +37 K) with graphite, against 86 K. Temperatures outside 50 to 650 °C count as those ends, and without graphite 9 of the 15 precursors didn't decompose below 650 °C. Most of the processes that grew the metal burn the ligands of Ru, Rh or Ir, and none confirms the model's growth from a chloride, or of a silicide or an aluminide. The model also missed our pass mark on published processes for Co, Cu, Ni, Pt, W and four nitrides, with no silicide or aluminide among them. They were listed beforehand, but the model was then changed after runs on closely related cycles, and a few weren't calculated. In rev-vdW-DF2 it grew the metal in 13 of 15 that did (7 if every adsorbate crowds every other, and 4 in RPBE), though two of those were only a Cu precursor's own decomposition. The count stayed at 13 until more of nitrogen's steps were added, which made it 14, but that came after these results had been seen, so the gain is no test. It grew the metal in just 2 of 12 more that had been set aside as poorer tests. It grew a conducting nitride in 2 of 10 that did, and only from 450 °C. Of 28 that gave an oxide, another nitride or nothing, it wrongly grew the conductor in 11 (4 with that crowding), and nothing in 14. With O₂ or O₃ as the only co-reactant, all 12 processes of Co, Cu, Ni and W really gave oxides, but it gave the metal in 7. It was off by a mean 122 K (23% of the absolute temperature; +89 K with its sign) in 11 lowest reported temperatures of growth, most of all on the nitrides, against 79 K for guessing their median. In 11 temperatures of decomposition, many only bounds and none on Cu or Ni, it was off by 264 K (51%; +264 K), or 135 K (26%; +84 K) with graphite, against 66 K. Those figures count as 650 °C the 2 that didn't grow below that, and the 7 that didn't decompose (1 with graphite)."], "members": [{"member": "Al₃Ti(110)", "note": "The precursor's carbon has no sink in the model's main runs, so any that stays shuts the face, and limits the growth by assumption. A lack of deposition by the precursor alone, or a window's upper end, is therefore no sign that it's stable. In the other limit, if its carbon can also become graphite with no barrier, which may be too easy, the precursor alone first goes on depositing at 350 °C in rev-vdW-DF2. Only bare C atoms and chains become graphite, so any other fragments can jam the face, and delay that by over 100 K.", "rev-vdW-DF2": 0.0, "r²SCAN+rVV10": 0.0, "optB88-vdW": 0.0, "RPBE": 0.0}, {"member": "γ-TiAl(110)", "note": "The precursor's carbon has no sink in the model's main runs, so any that stays shuts the face, and limits the growth by assumption. A lack of deposition by the precursor alone, or a window's upper end, is therefore no sign that it's stable. In the other limit, if its carbon can also become graphite with no barrier, which may be too easy, the precursor alone first goes on depositing at 425 °C in rev-vdW-DF2. Only bare C atoms and chains become graphite, so any other fragments can jam the face, and delay that by over 100 K.", "rev-vdW-DF2": 0.0, "r²SCAN+rVV10": 0.0, "optB88-vdW": 0.0, "RPBE": 0.0}], "agreement": {"margin": 25.0, "all methods but RPBE": {"on_each_member's_sign": {"agree": 0, "disagree": 0, "too_close_to_tell": 2}, "on_each_pair's_order": {"agree": 0, "disagree": 0, "too_close_to_tell": 1}}, "all methods": {"on_each_member's_sign": {"agree": 0, "disagree": 0, "too_close_to_tell": 2}, "on_each_pair's_order": {"agree": 0, "disagree": 0, "too_close_to_tell": 1}}, "r²SCAN+rVV10 against rev-vdW-DF2": {"on_each_member's_sign": {"agree": 0, "disagree": 0, "too_close_to_tell": 2}, "on_each_pair's_order": {"agree": 0, "disagree": 0, "too_close_to_tell": 1}, "mean_difference": 0.0, "mean_absolute_difference_as_percent_of_the_mean_size": null, "mean_absolute_difference_in_changes_between_members_as_percent_of_their_mean_size": null}, "optB88-vdW against rev-vdW-DF2": {"on_each_member's_sign": {"agree": 0, "disagree": 0, "too_close_to_tell": 2}, "on_each_pair's_order": {"agree": 0, "disagree": 0, "too_close_to_tell": 1}, "mean_difference": 0.0, "mean_absolute_difference_as_percent_of_the_mean_size": null, "mean_absolute_difference_in_changes_between_members_as_percent_of_their_mean_size": null}, "RPBE against rev-vdW-DF2": {"on_each_member's_sign": {"agree": 0, "disagree": 0, "too_close_to_tell": 2}, "on_each_pair's_order": {"agree": 0, "disagree": 0, "too_close_to_tell": 1}, "mean_difference": 0.0, "mean_absolute_difference_as_percent_of_the_mean_size": null, "mean_absolute_difference_in_changes_between_members_as_percent_of_their_mean_size": null}}}]}